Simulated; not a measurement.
{"material": "I4/mmm MoSi₂(001) on P-3m1 Rb₂PtC₂(10-10)", "family": "metals on semiconductors and insulators", "design": {"substrate": "Rb2PtC2", "film": "MoSi2", "fit": 1}, "method": "One abrupt interface between two stoichiometric slabs in vacuum, at 0 K, with the film strained to the substrate. Indices are on the axes of each space group's standard setting. Each crystal was relaxed beforehand in r²SCAN+rVV10 in VASP. The learned potential PET-MAD ranked its faces and endings, and with D3 chose the arrangement, and but for magnetic metals and some other magnets set the film's thinning and inner displacements and each slab's far face, which DFT holds as they are. r²SCAN+rVV10 in our DFT code (PAW, 480 eV, dipole correction) relaxed up to 6 Å on each side of the interface, and the same atoms of each slab alone, for up to three pairs of endings. The values are those of the pair with the highest work of separation less the cost of its two cuts, which is the potential's less what the bare slabs gain in DFT. Band edges are those of the unstrained bulk crystals in HSE06, plus any spin–orbit shift from r²SCAN in VASP, lined up by the atoms' potentials in each slab's middle, and followed to the interface along any field there.", "check_against_measurements": {"summary": "The barriers were compared with published measurements on 249 pairs, whatever face was measured and with a pair's two barriers related by its measured gap, and were 0.45 eV off for electrons and 0.53 for holes (root mean square), with the largest misses on wide gaps. Their differences between two substrates under one metal beat predicting none, though for electrons only narrowly without the gaps of over 5 eV, but those between two metals on one substrate didn't: they were 0.44 eV off against 0.38, though 70% of those measured at 0.2 eV or more had the right sign. The works were compared with those of 62 pairs, mostly from liquid drops on ceramics or glass and then raised by 28% (the median by which the solid metals' calculated surface energies exceed their liquids' measured surface tensions), and were 0.76 J/m² too high on average, most of all on nitrides, SiC and diamond, and their differences were worse than predicting none (1.04 against 0.54 J/m²). The dipole is unchecked. Where two metals' barriers were calculated to differ by 0.65 eV or more, the measured difference was typically a third of that, so a ranking of metals is the calculation's, and may not hold in real contacts. The 25 electron barriers that were calculated at 0.6 eV or less, with 1.5 eV or more for holes, were 0.5 eV too low on average. About a fifth of the library was added after this comparison: most of its magnets, ordered alloys and semimetals, every crystal of over 24 atoms, and those with Pr, Nd or a noble gas. Eleven electron barriers with those metals, seven of them Cr's, were then 0.77 eV off, or 0.43 without Cr on BN, which was 2.2 eV too low. Three more were stopped unfinished.", "properties": {"electron barrier": {"bar": "missed, with an error in a change of substrate of 0.63 eV, against a bar of 0.40 and 1.31 for predicting no change", "least_change_taken_as_resolved": "0.65 eV"}, "hole barrier": {"bar": "missed, with an error in a change of substrate of 0.80 eV, against a bar of 0.40 and 1.71 for predicting no change", "least_change_taken_as_resolved": "0.8 eV"}}, "failed": {"a barrier's change between two metals on one substrate": "an error of 0.44 eV, against a bar of 0.40 and 0.38 for predicting no change", "work of separation": "an error in a change of 1.04 J/m², against a bar of 0.45 and 0.54 for predicting no change"}}, "known_limit": "Against measurements of liquid metals on crystals with a gap, this method's works of separation did worse than predicting no change. They are those of ideal, clean faces, and can be many times the measured ones, above all on diamond, SiC and nitrides.", "warnings": ["Nothing tests how far the two crystals would react in time, or whether this interface could be grown. Other faces, endings or oxygen contents can give very different values."], "caution": "Some of these results are doubtful; see the notes after them.", "substrate": {"formula": "Rb2PtC2", "space_group": "P-3m1", "lattice_lengths_A": [5.352, 5.352, 5.191], "face": "(10-10)", "cells_in_the_ending": 1, "outer_planes_before_relaxing": "Rb, PtC₂ at 1.5 Å", "on_the_relaxed_bare_face": "each element's outermost atom lies at a depth of 0.0 Å for Rb, 1.4 Å for C and 1.4 Å for Pt", "hse06_gap_eV": 1.49, "r2scan_rvv10_gap_without_spin_orbit_coupling_eV": 1.19, "spin_orbit_coupling_included": true, "bare_ionisation_energy_eV": 1.96, "bare_electron_affinity_eV": 0.47}, "film": {"formula": "MoSi2", "space_group": "I4/mmm", "lattice_lengths_A": [3.198, 3.198, 7.817], "face": "(001)", "cells_in_the_ending": 1, "outer_planes_before_relaxing": "Si, Mo at 1.3 Å, Si at 2.6 Å", "on_the_relaxed_bare_face": "each element's outermost atom lies at a depth of 0.0 Å for Si and 1.2 Å for Mo", "note": "The lattice lengths are the unstrained crystal's, and the bare levels the strained film's.", "bare_work_function_eV": 4.62}, "fit": "13 cells of MoSi₂(001) on 5 of Rb₂PtC₂(10-10), with [2-30] along [1-21-6], in 138.9 Å² and 242 atoms; the film is strained by +3.8% and +0.7% in the plane and −0.3% along its normal", "values": {"electron_barrier_eV": 1.36, "hole_barrier_eV": 0.13, "work_of_separation_J_per_m2": 0.44, "shortest_distance_across_A": 3.22, "interface_dipole_eV": 2.79}, "standard_errors": {}, "definitions": {"electron_barrier_eV": "The substrate's conduction edge less the Fermi level.", "hole_barrier_eV": "The Fermi level less the substrate's valence edge.", "work_of_separation_J_per_m2": "The energy to part the interface into two relaxed slabs, with the film still strained.", "shortest_distance_across_A": "The shortest distance between an atom of the substrate and one of the film.", "interface_dipole_eV": "How far joining raises the film's levels against the substrate's, from where a common vacuum level puts them."}, "search": ["the learned potential PET-MAD, with D3's dispersion, relaxed 32 placings, and has a work of separation of 0.38 J/m² for this one", "Rb₂PtC₂ ends, before relaxing and in one cell of its face, in Rb, PtC₂ at 1.5 Å", "MoSi₂ ends, before relaxing and in one cell of its face, in Si, Mo at 1.3 Å, Si at 2.6 Å"], "other_endings": [], "bonding": "shortest distance across 3.22 Å (Si–Rb, the film's atom first); contacts within 1.17 times their covalent radii and 0.7 Å of both atoms' shortest: Si–Rb 6.5 per nm² at 3.22–3.69 Å, Mo–Rb 0.7 per nm² at 4.17 Å", "structure": {"cell_A": [[-10.381, 5.352, 0.0], [-5.191, -10.704, 0.0], [0.0, 0.0, 48.0]], "symbols": "Rb Pt C C Rb Rb Pt C C Rb Rb Pt C C Rb Rb Pt C C Rb Rb Pt C C Rb Rb Pt C C Rb Rb Pt C C Rb Rb Pt C C Rb Rb Pt C C Rb Rb Pt C C Rb Rb Pt C C Rb Rb Pt C C Rb Rb Pt C C Rb Rb Pt C C Rb Rb Pt C C Rb Rb Pt C C Rb Rb Pt C C Rb Rb Pt C C Rb Rb Pt C C Rb Rb Pt C C Rb Rb Pt C C Rb Rb Pt C C Rb Rb Pt C C Rb Rb Pt C C Rb Rb Pt C C Rb Si Mo Si Si Mo Si Si Mo Si Si Mo Si Si Mo Si Si Mo Si Si Mo Si Si Mo Si Si Mo Si Si Mo Si Si Mo Si Si Mo Si Si Mo Si Si Mo Si Si Mo Si Si Mo Si Si Mo Si Si Mo Si Si Mo Si Si Mo Si Si Mo Si Si Mo Si Si Mo Si Si Mo Si Si Mo Si Si Mo Si Si Mo Si Si Mo Si Si Mo Si Si Mo Si Si Mo Si Si Mo Si Si Mo Si Si Mo Si Si Mo Si Si Mo Si Si Mo Si Si Mo Si Si Mo Si", "substrate_atoms": 125, "positions_from_the_learned_potential_A": [[-8.75, -2.68, 6.79], [-10.6, -5.36, 8.19], [-7.37, -5.36, 8.21], [-8.63, -5.36, 8.23], [-6.64, -2.68, 9.79], [-8.97, 0.0, 11.27], [-10.38, -2.68, 12.81], [-7.15, -2.68, 12.81], [-8.42, -2.68, 12.81], [-6.66, -5.35, 14.36], [-8.91, -2.68, 15.9], [-10.38, -5.35, 17.45], [-7.15, -5.35, 17.45], [-8.42, -5.35, 17.45], [-6.66, -2.68, 18.99], [-8.91, -0.0, 20.54], [-10.38, -2.68, 22.08], [-7.15, -2.68, 22.08], [-8.42, -2.68, 22.08], [-6.62, -5.36, 23.62], [-8.96, -2.66, 25.19], [-10.34, -5.34, 26.62], [-7.12, -5.36, 26.61], [-8.38, -5.35, 26.62], [-6.73, -2.79, 28.27], [-8.75, 2.68, 6.79], [-10.6, -0.01, 8.19], [-7.37, -0.0, 8.21], [-8.63, -0.0, 8.23], [-6.64, 2.67, 9.79], [-14.16, -5.35, 11.27], [-10.38, 2.68, 12.81], [-7.15, 2.68, 12.81], [-8.42, 2.68, 12.81], [-6.66, 0.0, 14.36], [-8.91, 2.68, 15.9], [-10.38, 0.0, 17.45], [-7.15, 0.0, 17.45], [-8.42, 0.0, 17.45], [-6.66, 2.68, 18.99], [-14.1, -5.35, 20.54], [-10.38, 2.68, 22.08], [-7.15, 2.68, 22.08], [-8.42, 2.68, 22.08], [-6.66, -0.0, 23.66], [-8.93, 2.68, 25.2], [-10.34, -0.01, 26.66], [-7.12, 0.02, 26.71], [-8.38, 0.01, 26.7], [-6.72, 2.8, 28.27], [-3.56, -2.68, 6.79], [-5.41, -5.36, 8.19], [-12.56, -0.0, 8.21], [-3.44, -5.36, 8.23], [-1.45, -2.68, 9.79], [-3.78, 0.0, 11.27], [-5.19, -2.68, 12.81], [-1.96, -2.68, 12.81], [-3.23, -2.68, 12.81], [-11.85, 0.0, 14.36], [-3.72, -2.68, 15.9], [-5.19, -5.35, 17.45], [-12.34, 0.0, 17.45], [-3.23, -5.35, 17.45], [-1.47, -2.68, 18.99], [-3.72, -0.0, 20.54], [-5.19, -2.68, 22.08], [-1.96, -2.68, 22.08], [-3.23, -2.68, 22.08], [-11.87, 0.0, 23.65], [-3.81, -2.65, 25.24], [-5.16, -5.36, 26.64], [-12.31, -0.01, 26.67], [-3.19, -5.35, 26.69], [-11.68, 2.67, 28.16], [-8.75, -8.03, 6.79], [-5.41, -0.01, 8.19], [-2.18, -0.0, 8.21], [-3.44, -0.0, 8.23], [-6.64, -8.03, 9.79], [-8.97, -5.35, 11.27], [-10.38, -8.03, 12.81], [-7.15, -8.03, 12.81], [-8.42, -8.03, 12.81], [-1.47, 0.0, 14.36], [-8.91, -8.03, 15.9], [-5.19, 0.0, 17.45], [-1.96, 0.0, 17.45], [-3.23, 0.0, 17.45], [-6.66, -8.03, 18.99], [-8.91, -5.35, 20.54], [-10.38, -8.03, 22.08], [-7.15, -8.03, 22.08], [-8.42, -8.03, 22.08], [-1.45, 0.0, 23.66], [-8.99, -8.02, 25.16], [-5.15, 0.04, 26.68], [-1.93, 0.03, 26.67], [-3.19, 0.04, 26.68], [-7.04, -7.98, 28.25], [-13.94, -2.68, 6.79], [-0.22, -0.01, 8.19], [-12.56, -5.36, 8.21], [-13.82, -5.36, 8.23], [-11.83, -2.68, 9.79], [-3.78, -5.35, 11.27], [-5.19, -8.03, 12.81], [-12.34, -2.68, 12.81], [-13.61, -2.68, 12.81], [-11.85, -5.35, 14.36], [-14.1, -2.68, 15.9], [-5.19, -10.7, 17.45], [-12.34, -5.35, 17.45], [-13.61, -5.35, 17.45], [-11.85, -2.68, 18.99], [-3.72, -5.35, 20.54], [-5.19, -8.03, 22.08], [-12.34, -2.68, 22.08], [-13.61, -2.68, 22.08], [-11.86, -5.34, 23.63], [-14.13, -2.67, 25.25], [-15.54, -5.33, 26.66], [-12.31, -5.32, 26.65], [-13.57, -5.34, 26.68], [-11.74, -2.67, 28.3], [-8.95, -3.02, 41.21], [-8.36, -0.76, 40.0], [-8.96, -3.02, 38.74], [-9.56, -5.29, 37.45], [-8.96, -3.02, 36.19], [-8.36, -0.76, 34.91], [-8.96, -3.02, 33.61], [-8.36, -0.76, 32.36], [-8.98, -3.03, 31.11], [-13.35, -1.79, 41.21], [-2.37, -4.87, 40.0], [-13.35, -1.79, 38.74], [-13.95, -4.05, 37.45], [-13.35, -1.79, 36.19], [-2.38, -4.88, 34.91], [-13.35, -1.79, 33.62], [-2.38, -4.88, 32.36], [-13.37, -1.78, 31.14], [-11.75, -4.67, 41.21], [-11.15, -2.4, 40.0], [-11.75, -4.67, 38.74], [-12.35, -6.93, 37.45], [-11.75, -4.67, 36.19], [-11.16, -2.41, 34.91], [-11.75, -4.68, 33.61], [-11.16, -2.4, 32.36], [-11.76, -4.71, 31.13], [-7.36, -5.9, 41.21], [-6.76, -3.64, 40.0], [-7.36, -5.9, 38.74], [-7.96, -8.17, 37.45], [-7.36, -5.9, 36.19], [-6.77, -3.64, 34.91], [-7.36, -5.9, 33.61], [-6.76, -3.63, 32.36], [-7.36, -5.88, 31.12], [-5.76, -8.79, 41.21], [-5.16, -6.52, 40.0], [-5.76, -8.79, 38.74], [-1.17, -0.35, 37.45], [-5.77, -8.79, 36.19], [-5.17, -6.52, 34.91], [-5.76, -8.79, 33.63], [-5.17, -6.52, 32.36], [-5.73, -8.81, 31.17], [-9.35, 4.39, 41.21], [-13.95, -4.05, 40.0], [-9.35, 4.39, 38.74], [-9.96, 2.12, 37.45], [-9.36, 4.39, 36.19], [-13.95, -4.05, 34.91], [-9.35, 4.39, 33.61], [-13.94, -4.06, 32.36], [-9.34, 4.39, 31.11], [-7.76, 1.51, 41.21], [-12.35, -6.93, 40.0], [-7.76, 1.51, 38.74], [-8.36, -0.76, 37.45], [-7.76, 1.51, 36.19], [-12.35, -6.93, 34.91], [-7.76, 1.51, 33.62], [-12.35, -6.95, 32.36], [-7.79, 1.45, 31.15], [-10.15, -7.55, 41.21], [-9.55, -5.29, 40.0], [-10.15, -7.55, 38.74], [-5.57, 0.89, 37.45], [-10.16, -7.55, 36.19], [-9.56, -5.29, 34.91], [-10.15, -7.55, 33.62], [-9.56, -5.29, 32.36], [-10.11, -7.54, 31.13], [-3.36, 0.27, 41.21], [-7.96, -8.17, 40.0], [-3.37, 0.27, 38.74], [-3.97, -1.99, 37.45], [-3.37, 0.27, 36.19], [-7.96, -8.17, 34.91], [-3.37, 0.28, 33.62], [-7.94, -8.18, 32.36], [-3.37, 0.27, 31.13], [-1.77, -2.61, 41.21], [-1.17, -0.35, 40.0], [-1.77, -2.61, 38.74], [-2.37, -4.87, 37.45], [-1.77, -2.61, 36.19], [-1.17, -0.34, 34.91], [-1.77, -2.61, 33.66], [-1.17, -0.35, 32.36], [-1.8, -2.6, 31.25], [-10.55, -0.14, 41.21], [-9.95, 2.12, 40.0], [-10.55, -0.14, 38.74], [-11.16, -2.4, 37.45], [-10.56, -0.14, 36.19], [-9.96, 2.12, 34.91], [-10.56, -0.15, 33.62], [-9.96, 2.12, 32.36], [-10.55, -0.14, 31.12], [-6.16, -1.38, 41.21], [-5.56, 0.89, 40.0], [-6.16, -1.38, 38.74], [-6.76, -3.64, 37.45], [-6.16, -1.38, 36.19], [-5.57, 0.89, 34.91], [-6.17, -1.37, 33.63], [-5.56, 0.9, 32.36], [-6.15, -1.31, 31.17], [-4.56, -4.26, 41.21], [-3.96, -1.99, 40.0], [-4.56, -4.26, 38.74], [-5.17, -6.52, 37.45], [-4.57, -4.26, 36.19], [-3.98, -1.99, 34.91], [-4.57, -4.26, 33.62], [-3.98, -1.98, 32.37], [-4.58, -4.27, 31.13]], "relaxed_positions_A": [[-8.75, -2.68, 6.79], [-10.6, -5.36, 8.19], [-7.37, -5.36, 8.21], [-8.63, -5.36, 8.23], [-6.64, -2.68, 9.79], [-8.97, 0.0, 11.27], [-10.38, -2.68, 12.81], [-7.15, -2.68, 12.81], [-8.42, -2.68, 12.81], [-6.66, -5.35, 14.36], [-8.91, -2.68, 15.9], [-10.38, -5.35, 17.45], [-7.15, -5.35, 17.45], [-8.42, -5.35, 17.45], [-6.66, -2.68, 18.99], [-8.91, 0.0, 20.54], [-10.38, -2.68, 22.08], [-7.15, -2.68, 22.08], [-8.42, -2.68, 22.08], [-6.65, -5.36, 23.59], [-8.9, -2.67, 25.14], [-10.32, -5.34, 26.62], [-7.09, -5.36, 26.62], [-8.36, -5.36, 26.63], [-6.78, -2.77, 28.25], [-8.75, 2.68, 6.79], [-10.6, -0.01, 8.19], [-7.37, -0.0, 8.21], [-8.63, -0.0, 8.23], [-6.64, 2.67, 9.79], [-14.16, -5.35, 11.27], [-10.38, 2.68, 12.81], [-7.15, 2.68, 12.81], [-8.42, 2.68, 12.81], [-6.66, 0.0, 14.36], [-8.91, 2.68, 15.9], [-10.38, 0.0, 17.45], [-7.15, 0.0, 17.45], [-8.42, 0.0, 17.45], [-6.66, 2.68, 18.99], [-14.1, -5.35, 20.54], [-10.38, 2.68, 22.08], [-7.15, 2.68, 22.08], [-8.42, 2.68, 22.08], [-6.66, -0.0, 23.62], [-8.89, 2.68, 25.14], [-10.31, -0.01, 26.64], [-7.08, 0.01, 26.68], [-8.36, 0.0, 26.67], [-6.8, 2.76, 28.24], [-3.56, -2.68, 6.79], [-5.41, -5.36, 8.19], [-12.56, -0.0, 8.21], [-3.44, -5.36, 8.23], [-1.45, -2.68, 9.79], [-3.78, 0.0, 11.27], [-5.19, -2.68, 12.81], [-1.96, -2.68, 12.81], [-3.23, -2.68, 12.81], [-11.85, 0.0, 14.36], [-3.72, -2.68, 15.9], [-5.19, -5.35, 17.45], [-12.34, 0.0, 17.45], [-3.23, -5.35, 17.45], [-1.47, -2.68, 18.99], [-3.72, 0.0, 20.54], [-5.19, -2.68, 22.08], [-1.96, -2.68, 22.08], [-3.23, -2.68, 22.08], [-11.87, -0.0, 23.6], [-3.75, -2.67, 25.18], [-5.13, -5.36, 26.64], [-12.28, -0.01, 26.64], [-3.17, -5.36, 26.66], [-11.77, 2.67, 28.12], [-8.75, -8.03, 6.79], [-5.41, -0.01, 8.19], [-2.18, -0.0, 8.21], [-3.44, -0.0, 8.23], [-6.64, -8.03, 9.79], [-8.97, -5.35, 11.27], [-10.38, -8.03, 12.81], [-7.15, -8.03, 12.81], [-8.42, -8.03, 12.81], [-1.47, 0.0, 14.36], [-8.91, -8.03, 15.9], [-5.19, 0.0, 17.45], [-1.96, 0.0, 17.45], [-3.23, 0.0, 17.45], [-6.66, -8.03, 18.99], [-8.91, -5.35, 20.54], [-10.38, -8.03, 22.08], [-7.15, -8.03, 22.08], [-8.42, -8.03, 22.08], [-1.47, 0.0, 23.6], [-8.94, -8.03, 25.12], [-5.13, 0.02, 26.68], [-1.9, 0.02, 26.65], [-3.17, 0.02, 26.68], [-7.07, -8.0, 28.25], [-13.94, -2.68, 6.79], [-0.22, -0.01, 8.19], [-12.56, -5.36, 8.21], [-13.82, -5.36, 8.23], [-11.83, -2.68, 9.79], [-3.78, -5.35, 11.27], [-5.19, -8.03, 12.81], [-12.34, -2.68, 12.81], [-13.61, -2.68, 12.81], [-11.85, -5.35, 14.36], [-14.1, -2.68, 15.9], [-5.19, -10.7, 17.45], [-12.34, -5.35, 17.45], [-13.61, -5.35, 17.45], [-11.85, -2.68, 18.99], [-3.72, -5.35, 20.54], [-5.19, -8.03, 22.08], [-12.34, -2.68, 22.08], [-13.61, -2.68, 22.08], [-11.87, -5.34, 23.59], [-14.11, -2.67, 25.19], [-15.51, -5.33, 26.64], [-12.28, -5.33, 26.63], [-13.55, -5.34, 26.65], [-11.78, -2.66, 28.28], [-8.96, -3.02, 41.28], [-8.36, -0.76, 40.08], [-8.96, -3.02, 38.81], [-9.56, -5.29, 37.53], [-8.96, -3.02, 36.26], [-8.37, -0.76, 34.97], [-8.97, -3.02, 33.68], [-8.37, -0.76, 32.41], [-8.98, -3.02, 31.21], [-13.35, -1.79, 41.28], [-2.37, -4.87, 40.08], [-13.35, -1.79, 38.81], [-13.95, -4.05, 37.53], [-13.35, -1.79, 36.26], [-2.38, -4.88, 34.97], [-13.36, -1.79, 33.69], [-2.38, -4.88, 32.41], [-13.37, -1.77, 31.24], [-11.75, -4.67, 41.28], [-11.15, -2.4, 40.08], [-11.75, -4.67, 38.81], [-12.36, -6.93, 37.53], [-11.76, -4.67, 36.26], [-11.16, -2.4, 34.97], [-11.75, -4.67, 33.68], [-11.16, -2.41, 32.4], [-11.76, -4.7, 31.23], [-7.36, -5.9, 41.28], [-6.76, -3.64, 40.08], [-7.36, -5.9, 38.81], [-7.96, -8.17, 37.53], [-7.37, -5.9, 36.26], [-6.77, -3.64, 34.97], [-7.37, -5.9, 33.68], [-6.77, -3.63, 32.4], [-7.37, -5.88, 31.23], [-5.76, -8.79, 41.28], [-5.16, -6.52, 40.08], [-5.76, -8.78, 38.81], [-1.18, -0.35, 37.53], [-5.77, -8.78, 36.26], [-5.17, -6.52, 34.97], [-5.77, -8.78, 33.69], [-5.17, -6.52, 32.41], [-5.74, -8.81, 31.26], [-9.36, 4.39, 41.28], [-13.95, -4.05, 40.08], [-9.36, 4.39, 38.81], [-9.96, 2.12, 37.53], [-9.36, 4.39, 36.26], [-13.95, -4.05, 34.97], [-9.36, 4.39, 33.68], [-13.95, -4.06, 32.41], [-9.36, 4.39, 31.21], [-7.76, 1.51, 41.28], [-12.35, -6.93, 40.08], [-7.76, 1.51, 38.81], [-8.36, -0.76, 37.53], [-7.76, 1.51, 36.26], [-12.36, -6.93, 34.97], [-7.77, 1.51, 33.69], [-12.36, -6.94, 32.4], [-7.78, 1.48, 31.25], [-10.15, -7.55, 41.28], [-9.56, -5.29, 40.08], [-10.16, -7.55, 38.81], [-5.57, 0.89, 37.53], [-10.16, -7.55, 36.26], [-9.56, -5.28, 34.97], [-10.16, -7.55, 33.68], [-9.56, -5.28, 32.41], [-10.13, -7.54, 31.23], [-3.37, 0.27, 41.28], [-7.96, -8.17, 40.08], [-3.37, 0.27, 38.81], [-3.97, -1.99, 37.53], [-3.37, 0.27, 36.26], [-7.96, -8.17, 34.97], [-3.37, 0.28, 33.68], [-7.96, -8.17, 32.4], [-3.38, 0.28, 31.21], [-1.77, -2.61, 41.28], [-1.17, -0.35, 40.08], [-1.77, -2.61, 38.81], [-2.37, -4.87, 37.53], [-1.78, -2.61, 36.26], [-1.17, -0.34, 34.97], [-1.78, -2.61, 33.71], [-1.17, -0.35, 32.41], [-1.79, -2.61, 31.31], [-10.55, -0.14, 41.28], [-9.96, 2.12, 40.08], [-10.55, -0.14, 38.81], [-11.16, -2.4, 37.53], [-10.56, -0.14, 36.26], [-9.96, 2.12, 34.97], [-10.56, -0.15, 33.68], [-9.96, 2.12, 32.41], [-10.56, -0.15, 31.21], [-6.16, -1.38, 41.28], [-5.56, 0.89, 40.08], [-6.16, -1.37, 38.81], [-6.77, -3.64, 37.53], [-6.17, -1.37, 36.26], [-5.57, 0.89, 34.97], [-6.17, -1.37, 33.69], [-5.57, 0.9, 32.41], [-6.16, -1.34, 31.26], [-4.56, -4.26, 41.28], [-3.97, -1.99, 40.08], [-4.57, -4.26, 38.81], [-5.17, -6.52, 37.53], [-4.57, -4.26, 36.26], [-3.97, -1.99, 34.97], [-4.58, -4.26, 33.68], [-3.98, -1.99, 32.41], [-4.57, -4.26, 31.21]], "largest_force_eV_per_A": 0.047}, "notes_on_the_results": {"warnings": ["The slab of Rb₂PtC₂ carries a field, by which its levels are put 0.15 eV higher at the interface than in its middle. The values are less sure for that."]}, "run_times": ["structure search with the learned potential PET-MAD and D3 (242 atoms): 705 s on 16 vCPUs (AMD EPYC).", "r²SCAN+rVV10 potentials and edges of a bulk crystal in our DFT code (5 atoms): 4 s on 16 vCPUs (AMD EPYC).", "HSE06 band edges of a bulk crystal in our DFT code (5 atoms): 6 s on 16 vCPUs (AMD EPYC).", "r²SCAN+rVV10 relaxation of a slab in our DFT code, 3 runs (117 to 242 atoms): 88 to 1,310 s each on 16 vCPUs (AMD EPYC).", "r²SCAN+rVV10 single point of a slab in our DFT code (242 atoms): 630 s on 60 vCPUs (Intel Xeon).", "r²SCAN+rVV10 single point of a slab in our DFT code, 2 runs (117 to 125 atoms): 67 to 217 s each on 16 vCPUs (AMD EPYC)."]}